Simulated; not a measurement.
{"formula": "Ba3AcSb3", "space_group": "Cc", "property": "orbital make-up of the electronic states", "method": {"name": "r²SCAN+rVV10, with Löwdin's projections of the states", "program": "our DFT code", "known_error": "In our tests on 61 crystals, our DFT code and VASP agreed within 0.05 eV on a centre and 1 point on a share nine times in ten, but another choice of orbitals often changes a share by 10 to 60% of itself, and typically moves a centre by 0.1 eV, or by 0.3 for an early metal's d and 0.7 for a metal's p."}, "notes": ["Our DFT code projects the states on free atoms' orbitals, made orthogonal by Löwdin's method, and our own script averages over energy, so counts and shares are approximate.", "A shell's centre is the mean energy of the middle 80% of its filled states, over all its element's atoms, and its marks are the means around their 10% and 90% points. Its count includes its share of the bonds, so a formally empty shell has one too.", "Energies are from the valence-band top, and states are counted down to −12 eV, or −17 for Ba 5p, Ac 6d, Sb 5s and Sb 5p. A shell may have gaps between its marks, so its centre is a mean and needn't be a level. Weight in a distant band can pull a mark far out, and the centre too.", "The shares of the highest filled and the lowest empty state are means over any states that are degenerate with them. Those within 0.3 eV can differ, since a flatter band nearby can outweigh that state.", "The rest of the states lies in shells that aren't named, such as most elements' outer s, or in no orbital, as between the atoms. Most metals' empty p shells aren't projected on, so their neighbours' counts and shares take in part of that weight.", "The empty d shell of Ba is projected on for the shares, and not for the counts.", "The d shells of Ba and Ac are wide enough to take in part of the neighbours' states, so their weight in the filled states can be too high.", "The f shell of Ac is empty in the free atom, so its count is mixed in from other states, and its weight in the filled states depends much on the projection.", "These states are calculated without spin–orbit coupling, which would split Ba 5p and Sb 5p.", "The remaining notes are on the crystal's structure and ground state.", "Without spin–orbit coupling, a narrow gap in r²SCAN+rVV10 of a compound of Sb, Te, Hg or Tl can be too wide as well as too narrow.", "With spin–orbit coupling a gap in r²SCAN+rVV10 is usually too narrow, so it needn't be nearer the real one than the gap without."], "values": {"filled_shells": {"Ba 5p": {"electrons_per_atom": 6.0, "centre_eV": -13.52, "lower_mark_eV": -13.8, "upper_mark_eV": -13.3}, "Ac 6d": {"electrons_per_atom": 2.0, "centre_eV": null, "lower_mark_eV": null, "upper_mark_eV": -0.7}, "Ac 5f": {"electrons_per_atom": 0.4, "centre_eV": -1.93, "lower_mark_eV": -8.0, "upper_mark_eV": -0.5}, "Sb 5s": {"electrons_per_atom": 1.7, "centre_eV": -8.03, "lower_mark_eV": -8.4, "upper_mark_eV": -7.8}, "Sb 5p": {"electrons_per_atom": 4.6, "centre_eV": -1.23, "lower_mark_eV": -2.3, "upper_mark_eV": -0.5}}, "shares_within_0.3_eV_of_the_valence_band_top_percent": {"Sb 5p": 74, "Ba 5d": 13, "Ac 6d": 5, "Ac 5f": 4, "the rest": 4}, "shares_within_0.3_eV_of_the_conduction_band_bottom_percent": {"Ba 5d": 49, "Ac 6d": 40, "Sb 5p": 4, "Ac 5f": 1, "Sb 5s": 1, "the rest": 6}, "shares_of_the_highest_filled_state_percent": {"Sb 5p": 84, "Ac 5f": 6, "Ba 5d": 5, "Ac 6d": 2, "the rest": 4}, "shares_of_the_lowest_empty_state_percent": {"Ba 5d": 61, "Ac 6d": 32, "Sb 5p": 2, "Sb 5s": 2, "Ac 5f": 1, "the rest": 2}}, "structure": {"cell": {"a": 10.359, "b": 14.55, "c": 8.982, "beta": 125.05}, "sites": [["Ba", "4a", 0, 0.0034, 0], ["Ba", "4a", 0.1007, 0.2478, 0.2207], ["Ba", "4a", 0.3064, 0.1804, 0.8441], ["Ac", "4a", 0.0659, 0.4274, 0.8555], ["Sb", "4a", 0.2357, 0.3837, 0.6056], ["Sb", "4a", 0.3208, 0.0589, 0.4881], ["Sb", "4a", 0.4213, 0.3084, 0.222]], "relaxed_in": "r²SCAN+rVV10", "starting_structure": "a guess, made by putting other elements into another crystal's structure, and relaxing or resizing it with learned potentials"}, "ground_state": {"method": "r²SCAN+rVV10", "program": "our DFT code", "energy_above_hull_meV_per_atom": 0, "magnetic_order": "none"}, "notes_on_the_results": {"notes": ["Part of Ac 6d lies far down, among the s bands, which pull its lower mark down to −8.3 eV, and can pull its centre too, which comes out at −2.25 eV, so neither is given as a value.", "The highest energy at which Ba 5p holds most of the states is −13.23 eV, and the next band begins 4.55 eV above that."]}, "run_times": {"this_property": ["Our DFT code, r²SCAN+rVV10 single point with density of states, 2 runs (14 atoms, 4×4×4 k-mesh, 8×8×8 k-mesh for the density of states): 4.4 to 4.9 min each on 16 vCPUs (Intel Xeon).", "Of these, the runs added for the analysis of the shells (methods run: r²SCAN+rVV10) used 78 vCPU-minutes.", "Of these, the runs added for the analysis of the band edges (methods run: r²SCAN+rVV10) used 71 vCPU-minutes.", "A calculation may also rest on runs that weren't added for it."]}}